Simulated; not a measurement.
{"material": "R3m GeTe(11-20) on R-3m Bi₂Se₃(0001)", "family": "junctions of semiconductors and insulators", "design": {"substrate": "Bi2Se3", "film": "GeTe", "fit": 1}, "method": "One abrupt interface between two stoichiometric slabs in vacuum, at 0 K, with the film strained to the substrate. Indices are on the axes of each space group's standard setting. Each crystal was relaxed beforehand in r²SCAN+rVV10 in VASP. The learned potential PET-MAD ranked its faces and endings, and with D3 chose the arrangement, and but for magnetic metals and some other magnets set the film's thinning and inner displacements and each slab's far face, which DFT holds as they are. r²SCAN+rVV10 in our DFT code (PAW, 480 eV, dipole correction) relaxed up to 6 Å on each side of the interface, and the same atoms of each slab alone, for up to three pairs of endings. The values are those of the pair with the highest work of separation less the cost of its two cuts, which is the potential's less what the bare slabs gain in DFT. Band edges are those of the unstrained bulk crystals in HSE06, plus any spin–orbit shift, lined up by the atoms' potentials in each slab's middle, and followed to the interface along any field there. The spin–orbit shifts of Bi₂Se₃ and GeTe are HSE06's own, on that build. They're how far the whole zone's edges move, against the mean potential, when the coupling is turned on.", "check_against_measurements": {"summary": "The valence offsets were compared with published measurements on 103 pairs, whatever face was measured, and the conduction offsets on 40, many of them derived from measured gaps. They were 0.91 and 0.93 eV off (root mean square). Half of the valence offsets were within 0.38 eV, but 19 missed by over 1 eV, and the worst by 3.9 eV. Sorted afterwards, those with a face that is said to be made neutral by a partly filled plane, or with a warning of a field, did no better than predicting no change, and those with a gap of over 6 eV were about 1.2 eV off. The work and the dipole are unchecked. About a fifth of the library was added after this comparison: most of its magnets, ordered alloys and semimetals, every crystal of over 24 atoms, and those with Pr, Nd or a noble gas.", "properties": {"valence offset": {"bar": "missed, with a mean error in a change of 0.92 eV, against a bar of 0.35 and 1.76 for predicting no change", "least_change_taken_as_resolved": "0.95 eV"}, "conduction offset": {"bar": "missed, with a mean error in a change of 0.70 eV, against a bar of 0.35 and 1.42 for predicting no change", "least_change_taken_as_resolved": "0.95 eV"}}}, "known_limit": "Our DFT code often warns that a k-mesh, which is shifted off Γ, lacks the crystal's symmetry. For 107 bulk crystals with that warning, the HSE06 gaps were within 0.1 eV of VASP's. Its effect on the slabs is untested.", "warnings": ["Nothing tests how far the two crystals would react in time, or whether this interface could be grown. Other faces, endings or oxygen contents can give very different values."], "caution": "Some of these results are doubtful; see the notes after them.", "substrate": {"formula": "Bi2Se3", "space_group": "R-3m", "lattice_lengths_A": [4.148, 4.148, 29.205], "face": "(0001)", "cells_in_the_ending": 1, "outer_planes_before_relaxing": "Se, Bi at 1.6 Å", "on_the_relaxed_bare_face": "each element's outermost atom lies at a depth of 0.0 Å for Se and 1.5 Å for Bi", "hse06_gap_eV": null, "r2scan_rvv10_gap_without_spin_orbit_coupling_eV": 0.57, "spin_orbit_coupling_included": true, "bare_ionisation_energy_eV": null, "bare_electron_affinity_eV": null}, "film": {"formula": "GeTe", "space_group": "R3m", "lattice_lengths_A": [4.177, 4.177, 10.751], "face": "(11-20)", "cells_in_the_ending": 1, "outer_planes_before_relaxing": "GeTe, GeTe at 2.1 Å", "on_the_relaxed_bare_face": "each element's outermost atom lies at a depth of 0.0 Å for Ge and 0.3 Å for Te", "note": "The lattice lengths are the unstrained crystal's, and the bare levels the strained film's.", "hse06_gap_eV": 0.6, "r2scan_rvv10_gap_without_spin_orbit_coupling_eV": 0.55, "spin_orbit_coupling_included": true, "bare_ionisation_energy_eV": 4.66, "bare_electron_affinity_eV": 4.06}, "fit": "4 cells of GeTe(11-20) on 7 of Bi₂Se₃(0001), with [1-100] along [10-10], in 104.3 Å² and 193 atoms; the film is strained by +4.7% and −3.9% in the plane and −1.2% along its normal", "values": {"valence_offset_eV": null, "conduction_offset_eV": null, "work_of_separation_J_per_m2": 0.28, "shortest_distance_across_A": 3.14, "interface_dipole_eV": null, "alignment": null}, "standard_errors": {"valence_offset_eV": null, "conduction_offset_eV": null, "interface_dipole_eV": null}, "definitions": {"valence_offset_eV": "The film's valence edge less the substrate's.", "conduction_offset_eV": "The film's conduction edge less the substrate's.", "work_of_separation_J_per_m2": "The energy to part the interface into two relaxed slabs, with the film still strained.", "shortest_distance_across_A": "The shortest distance between an atom of the substrate and one of the film.", "interface_dipole_eV": "How far joining raises the film's levels against the substrate's, from where a common vacuum level puts them.", "standard_errors": "Rough allowances for tied endings, a field in a slab, charge in r²SCAN's bands or a semimetal's gap on the k-mesh. They aren't statistical, and leave out the method's own error."}, "search": ["the learned potential PET-MAD, with D3's dispersion, relaxed 32 placings, and has a work of separation of 0.33 J/m² for this one", "Bi₂Se₃ ends, before relaxing and in one cell of its face, in Se, Bi at 1.6 Å", "GeTe ends, before relaxing and in one cell of its face, in GeTe, GeTe at 2.1 Å"], "other_endings": [], "bonding": "shortest distance across 3.14 Å (Ge–Se, the film's atom first); contacts within 1.17 times their covalent radii and 0.7 Å of both atoms' shortest: none", "structure": {"cell_A": [[0.0, 7.184, 0.0], [-14.516, -3.592, 0.0], [0.0, 0.0, 64.0]], "symbols": "Se Bi Se Bi Se Se Bi Se Bi Se Se Bi Se Bi Se Se Bi Se Bi Se Se Bi Se Bi Se Se Bi Se Bi Se Se Bi Se Bi Se Se Bi Se Bi Se Se Bi Se Bi Se Se Bi Se Bi Se Se Bi Se Bi Se Se Bi Se Bi Se Se Bi Se Bi Se Se Bi Se Bi Se Se Bi Se Bi Se Se Bi Se Bi Se Se Bi Se Bi Se Se Bi Se Bi Se Se Bi Se Bi Se Se Bi Se Bi Se Se Bi Se Bi Se Ge Te Ge Te Ge Te Ge Te Ge Te Ge Te Ge Te Ge Te Ge Te Ge Te Ge Te Ge Te Ge Te Ge Te Ge Te Ge Te Ge Te Ge Te Ge Te Ge Te Ge Te Ge Te Ge Te Ge Te Ge Te Ge Te Ge Te Ge Te Ge Te Ge Te Ge Te Ge Te Ge Te Ge Te Ge Te Ge Te Ge Te Ge Te Ge Te Ge Te Ge Te Ge Te Ge Te Ge Te", "substrate_atoms": 105, "positions_from_the_learned_potential_A": [[-10.36, 3.6, 6.98], [-10.36, 1.2, 8.52], [-12.44, 2.4, 10.46], [-12.44, 0.0, 12.38], [-10.37, 1.2, 13.94], [-12.44, 2.39, 16.68], [-12.44, 0.0, 18.24], [-10.37, 1.2, 20.18], [-12.44, 2.39, 22.11], [-12.44, 0.0, 23.67], [-10.37, 1.2, 26.42], [-12.44, 2.39, 27.98], [-12.44, -0.03, 29.87], [-10.37, 1.16, 31.8], [-12.44, 2.35, 33.31], [-6.21, 3.6, 6.98], [-6.22, 1.2, 8.52], [-8.29, 2.4, 10.46], [-8.3, 0.0, 12.38], [-6.22, 1.2, 13.94], [-8.3, 2.39, 16.68], [-8.3, 0.0, 18.24], [-6.22, 1.2, 20.18], [-8.3, 2.39, 22.11], [-8.3, 0.0, 23.67], [-6.22, 1.2, 26.42], [-8.3, 2.39, 27.98], [-8.26, -0.02, 29.93], [-6.23, 1.18, 31.9], [-8.38, 2.37, 33.39], [-8.29, 0.01, 6.98], [-8.29, 4.8, 8.52], [-10.36, -1.19, 10.46], [-10.37, 3.59, 12.38], [-8.3, 4.79, 13.94], [-10.37, -1.2, 16.68], [-10.37, 3.59, 18.24], [-8.3, 4.79, 20.18], [-10.37, -1.2, 22.11], [-10.37, 3.59, 23.67], [-8.3, 4.79, 26.42], [-10.37, -1.2, 27.98], [-10.36, 3.59, 29.93], [-8.3, 4.76, 31.85], [-10.39, -1.26, 33.36], [-2.07, 3.6, 6.98], [-2.07, 1.2, 8.52], [-4.14, 2.4, 10.46], [-4.15, 0.0, 12.38], [-2.07, 1.2, 13.94], [-4.15, 2.39, 16.68], [-4.15, 0.0, 18.24], [-2.07, 1.2, 20.18], [-4.15, 2.39, 22.11], [-4.15, 0.0, 23.67], [-2.07, 1.2, 26.42], [-4.15, 2.39, 27.98], [-4.17, -0.01, 29.96], [-2.09, 1.22, 31.81], [-4.11, 2.36, 33.45], [-4.14, 0.01, 6.98], [-4.14, 4.8, 8.52], [-6.22, -1.19, 10.46], [-6.22, 3.59, 12.38], [-4.15, 4.79, 13.94], [-6.22, -1.2, 16.68], [-6.22, 3.59, 18.24], [-4.15, 4.79, 20.18], [-6.22, -1.2, 22.11], [-6.22, 3.59, 23.67], [-4.15, 4.79, 26.42], [-6.22, -1.2, 27.98], [-6.21, 3.56, 29.95], [-4.16, 4.79, 31.89], [-6.25, -1.21, 33.51], [-12.43, 0.01, 6.98], [-12.44, -2.39, 8.52], [-14.51, -1.19, 10.46], [-0.0, 0.0, 12.38], [-12.44, -2.39, 13.94], [-0.0, 2.39, 16.68], [-0.0, 0.0, 18.24], [-12.44, -2.39, 20.18], [-0.0, 2.39, 22.11], [-14.52, -3.59, 23.67], [-12.44, -2.39, 26.42], [-0.0, 2.39, 27.98], [-0.01, 0.02, 29.87], [-12.44, -2.41, 31.79], [-14.52, -1.11, 33.34], [-14.51, -3.59, 6.98], [-14.51, 1.2, 8.52], [-2.07, 5.99, 10.46], [-2.07, 3.59, 12.38], [-14.52, 1.2, 13.94], [-2.07, 5.99, 16.68], [-2.07, 3.59, 18.24], [-0.0, 4.79, 20.18], [-2.07, 5.99, 22.11], [-2.07, 3.59, 23.67], [-0.0, 4.79, 26.42], [-2.07, 5.99, 27.98], [-2.12, 3.62, 29.91], [-0.02, 4.79, 31.74], [-2.01, 6.03, 33.3], [-4.66, 0.55, 56.59], [-6.68, 2.93, 57.02], [-8.23, 1.64, 55.14], [-6.66, -0.7, 54.87], [-4.46, 0.71, 52.73], [-6.65, 2.87, 52.86], [-8.05, 1.69, 50.78], [-6.6, -0.68, 50.78], [-4.43, 0.79, 48.72], [-6.6, 2.91, 48.72], [-8.05, 1.69, 46.66], [-6.6, -0.68, 46.66], [-4.43, 0.79, 44.59], [-6.6, 2.91, 44.59], [-8.05, 1.69, 42.53], [-6.6, -0.68, 42.53], [-4.41, 0.69, 40.53], [-6.59, 2.92, 40.55], [-8.18, 1.79, 38.2], [-6.59, -0.62, 38.35], [-4.59, 0.38, 36.45], [-6.53, 3.02, 36.39], [-1.03, 3.24, 56.59], [-3.05, 5.63, 57.02], [-4.6, 4.33, 55.14], [-3.03, 2.0, 54.87], [-0.83, 3.4, 52.73], [-3.02, 5.56, 52.86], [-4.43, 4.38, 50.78], [-2.97, 2.02, 50.78], [-0.8, 3.48, 48.72], [-2.97, 5.61, 48.72], [-4.43, 4.38, 46.66], [-2.97, 2.02, 46.66], [-0.8, 3.48, 44.59], [-2.97, 5.61, 44.59], [-4.43, 4.38, 42.53], [-2.97, 2.02, 42.53], [-0.84, 3.34, 40.55], [-2.98, 5.54, 40.54], [-4.66, 4.17, 38.28], [-3.04, 1.83, 38.3], [-0.88, 2.76, 36.42], [-3.06, 5.32, 36.41], [-11.92, 2.35, 56.59], [-13.94, -2.46, 57.02], [-0.97, -0.16, 55.14], [-13.92, 1.1, 54.87], [-11.72, 2.5, 52.73], [-13.91, -2.52, 52.86], [-0.8, -0.11, 50.78], [-13.86, 1.12, 50.78], [-11.68, 2.59, 48.72], [-13.86, -2.47, 48.72], [-0.8, -0.11, 46.66], [-13.86, 1.12, 46.66], [-11.68, 2.59, 44.59], [-13.86, -2.47, 44.59], [-0.8, -0.11, 42.53], [-13.86, 1.12, 42.53], [-11.59, 2.75, 40.37], [-13.96, -2.62, 40.43], [-1.11, 6.62, 38.2], [-14.1, 0.75, 38.34], [-11.17, 3.28, 35.94], [-13.95, -3.16, 36.3], [-8.29, 5.04, 56.59], [-10.31, 0.24, 57.02], [-11.86, -1.05, 55.14], [-10.29, 3.79, 54.87], [-8.09, -1.99, 52.73], [-10.28, 0.18, 52.86], [-11.68, -1.01, 50.78], [-10.23, 3.81, 50.78], [-8.05, -1.9, 48.72], [-10.23, 0.22, 48.72], [-11.68, -1.01, 46.66], [-10.23, 3.81, 46.66], [-8.05, -1.9, 44.59], [-10.23, 0.22, 44.59], [-11.68, -1.01, 42.53], [-10.23, 3.81, 42.53], [-8.04, -1.92, 40.5], [-10.17, 0.31, 40.52], [-11.56, -0.68, 38.33], [-10.0, 4.12, 38.35], [-8.07, -1.96, 36.41], [-10.27, 0.73, 36.38]], "relaxed_positions_A": [[-10.36, 3.6, 6.98], [-10.36, 1.2, 8.52], [-12.44, 2.4, 10.46], [-12.44, 0.0, 12.38], [-10.37, 1.2, 13.94], [-12.44, 2.39, 16.68], [-12.44, 0.0, 18.24], [-10.37, 1.2, 20.18], [-12.44, 2.39, 22.11], [-12.44, 0.0, 23.67], [-10.37, 1.2, 26.42], [-12.44, 2.39, 27.98], [-12.44, -0.03, 29.86], [-10.37, 1.16, 31.82], [-12.45, 2.35, 33.33], [-6.21, 3.6, 6.98], [-6.22, 1.2, 8.52], [-8.29, 2.4, 10.46], [-8.3, 0.0, 12.38], [-6.22, 1.2, 13.94], [-8.3, 2.39, 16.68], [-8.3, 0.0, 18.24], [-6.22, 1.2, 20.18], [-8.3, 2.39, 22.11], [-8.3, 0.0, 23.67], [-6.22, 1.2, 26.42], [-8.3, 2.39, 27.98], [-8.27, -0.02, 29.93], [-6.22, 1.17, 31.9], [-8.36, 2.35, 33.41], [-8.29, 0.01, 6.98], [-8.29, 4.8, 8.52], [-10.36, -1.19, 10.46], [-10.37, 3.59, 12.38], [-8.3, 4.79, 13.94], [-10.37, -1.2, 16.68], [-10.37, 3.59, 18.24], [-8.3, 4.79, 20.18], [-10.37, -1.2, 22.11], [-10.37, 3.59, 23.67], [-8.3, 4.79, 26.42], [-10.37, -1.2, 27.98], [-10.36, 3.58, 29.93], [-8.3, 4.75, 31.85], [-10.39, -1.26, 33.38], [-2.07, 3.6, 6.98], [-2.07, 1.2, 8.52], [-4.14, 2.4, 10.46], [-4.15, 0.0, 12.38], [-2.07, 1.2, 13.94], [-4.15, 2.39, 16.68], [-4.15, 0.0, 18.24], [-2.07, 1.2, 20.18], [-4.15, 2.39, 22.11], [-4.15, 0.0, 23.67], [-2.07, 1.2, 26.42], [-4.15, 2.39, 27.98], [-4.16, -0.01, 29.94], [-2.07, 1.22, 31.8], [-4.11, 2.36, 33.44], [-4.14, 0.01, 6.98], [-4.14, 4.8, 8.52], [-6.22, -1.19, 10.46], [-6.22, 3.59, 12.38], [-4.15, 4.79, 13.94], [-6.22, -1.2, 16.68], [-6.22, 3.59, 18.24], [-4.15, 4.79, 20.18], [-6.22, -1.2, 22.11], [-6.22, 3.59, 23.67], [-4.15, 4.79, 26.42], [-6.22, -1.2, 27.98], [-6.21, 3.57, 29.94], [-4.15, 4.79, 31.89], [-6.24, -1.22, 33.48], [-12.43, 0.01, 6.98], [-12.44, -2.39, 8.52], [-14.51, -1.19, 10.46], [0.0, 0.0, 12.38], [-12.44, -2.39, 13.94], [0.0, 2.39, 16.68], [0.0, 0.0, 18.24], [-12.44, -2.39, 20.18], [0.0, 2.39, 22.11], [-14.52, -3.59, 23.67], [-12.44, -2.39, 26.42], [0.0, 2.39, 27.98], [-0.0, 0.02, 29.86], [-12.44, -2.41, 31.81], [-14.51, -1.14, 33.35], [-14.51, -3.59, 6.98], [-14.51, 1.2, 8.52], [-2.07, 5.99, 10.46], [-2.07, 3.59, 12.38], [-14.52, 1.2, 13.94], [-2.07, 5.99, 16.68], [-2.07, 3.59, 18.24], [0.0, 4.79, 20.18], [-2.07, 5.99, 22.11], [-2.07, 3.59, 23.67], [0.0, 4.79, 26.42], [-2.07, 5.99, 27.98], [-2.11, 3.61, 29.9], [-0.0, 4.79, 31.74], [-2.01, 6.01, 33.32], [-4.65, 0.55, 56.62], [-6.67, 2.93, 57.04], [-8.22, 1.64, 55.16], [-6.65, -0.7, 54.89], [-4.45, 0.71, 52.75], [-6.64, 2.87, 52.88], [-8.04, 1.69, 50.8], [-6.59, -0.68, 50.8], [-4.42, 0.79, 48.74], [-6.59, 2.91, 48.74], [-8.04, 1.69, 46.68], [-6.59, -0.68, 46.68], [-4.42, 0.79, 44.62], [-6.59, 2.91, 44.62], [-8.04, 1.69, 42.55], [-6.59, -0.68, 42.55], [-4.41, 0.67, 40.63], [-6.6, 2.9, 40.52], [-8.16, 1.8, 38.22], [-6.59, -0.63, 38.37], [-4.59, 0.38, 36.55], [-6.52, 3.03, 36.38], [-1.02, 3.24, 56.62], [-3.04, 5.62, 57.04], [-4.59, 4.33, 55.16], [-3.02, 1.99, 54.89], [-0.82, 3.4, 52.75], [-3.01, 5.56, 52.88], [-4.42, 4.38, 50.8], [-2.96, 2.02, 50.8], [-0.79, 3.48, 48.74], [-2.96, 5.61, 48.74], [-4.42, 4.38, 46.68], [-2.96, 2.02, 46.68], [-0.79, 3.48, 44.62], [-2.96, 5.61, 44.62], [-4.42, 4.38, 42.55], [-2.96, 2.02, 42.55], [-0.84, 3.32, 40.64], [-2.98, 5.53, 40.54], [-4.65, 4.17, 38.33], [-3.05, 1.82, 38.37], [-0.94, 2.81, 36.59], [-3.06, 5.34, 36.46], [-11.91, 2.34, 56.62], [-13.93, -2.46, 57.04], [-0.96, -0.16, 55.16], [-13.91, 1.1, 54.89], [-11.71, 2.5, 52.75], [-13.9, -2.52, 52.88], [-0.79, -0.11, 50.8], [-13.85, 1.12, 50.8], [-11.67, 2.58, 48.74], [-13.85, -2.47, 48.74], [-0.79, -0.11, 46.68], [-13.85, 1.12, 46.68], [-11.67, 2.58, 44.62], [-13.85, -2.47, 44.62], [-0.79, -0.11, 42.55], [-13.85, 1.12, 42.55], [-11.56, 2.73, 40.42], [-13.94, -2.63, 40.47], [-1.09, 6.64, 38.25], [-14.11, 0.74, 38.39], [-11.15, 3.33, 36.02], [-13.92, -3.09, 36.37], [-8.28, 5.04, 56.62], [-10.3, 0.24, 57.04], [-11.85, -1.06, 55.16], [-10.28, 3.79, 54.89], [-8.08, -1.99, 52.75], [-10.27, 0.17, 52.88], [-11.67, -1.01, 50.8], [-10.22, 3.81, 50.8], [-8.04, -1.91, 48.74], [-10.22, 0.22, 48.74], [-11.67, -1.01, 46.68], [-10.22, 3.81, 46.68], [-8.04, -1.91, 44.62], [-10.22, 0.22, 44.62], [-11.67, -1.01, 42.55], [-10.22, 3.81, 42.55], [-8.0, -1.92, 40.54], [-10.2, 0.3, 40.55], [-11.59, -0.7, 38.36], [-9.99, 4.13, 38.4], [-8.12, -2.0, 36.51], [-10.38, 0.75, 36.41]], "largest_force_eV_per_A": 0.024}, "notes_on_the_results": {"warnings": ["Over the whole zone, and with spin–orbit coupling, HSE06 leaves Bi₂Se₃ next to no gap, so it has no band edges to line up.", "Alone, the slab of GeTe has states deep in its gap, as a face that isn't fully reconstructed does. Its bare levels, the dipole and the work may therefore be far from a real surface's, and so may the line-up where the crystals hardly bond.", "The comparison with measurements had no search of the whole zone, and took every spin–orbit shift from r²SCAN, so it doesn't test how the edges of GeTe are found here."], "why_null": "Values of valence_offset_eV, conduction_offset_eV, interface_dipole_eV, alignment, hse06_gap_eV, bare_ionisation_energy_eV and bare_electron_affinity_eV that aren't known to be sound are left out."}, "run_times": ["structure search with the learned potential PET-MAD and D3 (193 atoms): 208 s on 16 vCPUs (AMD EPYC).", "r²SCAN+rVV10 potentials and edges of a bulk crystal in our DFT code, 2 runs (2 to 5 atoms): 10 to 11 s each on 16 vCPUs (AMD EPYC, Intel Xeon).", "HSE06 band edges of a bulk crystal in our DFT code, 2 runs (2 to 5 atoms): 9 to 11 s each on 16 vCPUs (AMD EPYC).", "r²SCAN+rVV10 relaxation of a slab in our DFT code, 3 runs (88 to 193 atoms): 76 to 2,225 s each on 16 vCPUs (AMD EPYC, Intel Xeon).", "r²SCAN+rVV10 single point of a slab in our DFT code (193 atoms): 226 s on 60 vCPUs (AMD EPYC).", "r²SCAN+rVV10 single point of a slab in our DFT code, 2 runs (88 to 105 atoms): 89 to 95 s each on 16 vCPUs (AMD EPYC).", "HSE06 band edges of Bi₂Se₃, at listed points and over the zone, in our DFT code (5 atoms): 15 s on 16 vCPUs (AMD EPYC).", "HSE06 band edges of Bi₂Se₃ over the zone, without and with spin–orbit coupling, each started from r²SCAN, in our DFT code (5 atoms): 351 s on 16 vCPUs (Intel Xeon).", "HSE06 band edges of GeTe, at listed points and over the zone, in our DFT code (2 atoms): 11 s on 16 vCPUs (AMD EPYC).", "HSE06 band edges of GeTe over the zone, without and with spin–orbit coupling, each started from r²SCAN, in our DFT code (2 atoms): 110 s on 16 vCPUs (Intel Xeon)."]}